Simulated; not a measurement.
{"material": "Hf2Si", "structure_type": "CuAl2 type", "space_group": "I4/mcm (140)", "method": "Plane-wave PAW DFT, on a perfect, fully ordered crystal. r²SCAN, PBEsol and RPBE each relaxed it at 0 K within its space group, and searched its primitive cell for a lower electronic or magnetic state. Each keeps its own lattice. The main method is r²SCAN, whose lattice and moments any further method takes, with no such search. Spin–orbit coupling is left out unless it's named. The values are thermal means at 295 K over the interpolated bands' Fermi surface, of both spins. ρλ is the resistivity times the mean free path if every state has the same path, and at equal specularity and reflection a lower one usually means that walls and grain boundaries cost less. Its mean is that of the mean conductivity. The ballistic conductance is per area of the named plane. Sheets are counted in the double-zone scheme where the space group sticks bands together. These values have no lab check of their own.", "conventional_cell_by_method": {"r²SCAN": {"a_A": 6.5574, "c_A": 5.1709}, "PBEsol": {"a_A": 6.5096, "c_A": 5.1461}, "RPBE": {"a_A": 6.6288, "c_A": 5.2299}}, "primitive_cell_in_r²SCAN": {"vectors_A": [[-3.2787, 3.2787, 2.5855], [3.2787, -3.2787, 2.5855], [3.2787, 3.2787, -2.5855]], "fractional_sites": [["Hf", 0.3433, 0.1567, 0.5], ["Hf", 0.8433, 0.3433, 0.1866], ["Hf", 0.6567, 0.8433, 0.5], ["Hf", 0.1567, 0.6567, 0.8134], ["Si", 0.25, 0.25, 0.0], ["Si", 0.75, 0.75, 0.0]]}, "by_method": {"r²SCAN": {"rho_lambda_1e-16_ohm_m2": {"along a": 31.7, "along c": 11.9, "mean": 20.4}, "ballistic_conductance_1e15_S_m2": {"(001)": 0.505, "(100)": 0.272, "(110)": 0.268, "(101)": 0.445, "(111)": 0.406, "mean over all planes": 0.368}, "area_of_both_spins_per_A2": 15.0, "mean_speed_1e5_m_s": 5.38, "states_per_eV_and_atom": 0.393}, "PBEsol": {"rho_lambda_1e-16_ohm_m2": {"along a": 28.8, "along c": 11.0, "mean": 18.7}, "ballistic_conductance_1e15_S_m2": {"(001)": 0.551, "(100)": 0.299, "(110)": 0.293, "(101)": 0.482, "(111)": 0.44, "mean over all planes": 0.401}, "area_of_both_spins_per_A2": 16.4, "mean_speed_1e5_m_s": 5.01, "states_per_eV_and_atom": 0.431}, "RPBE": {"rho_lambda_1e-16_ohm_m2": {"along a": 31.8, "along c": 11.0, "mean": 19.5}, "ballistic_conductance_1e15_S_m2": {"(001)": 0.538, "(100)": 0.275, "(110)": 0.27, "(101)": 0.47, "(111)": 0.426, "mean over all planes": 0.384}, "area_of_both_spins_per_A2": 15.6, "mean_speed_1e5_m_s": 4.91, "states_per_eV_and_atom": 0.466}, "r²SCAN with spin–orbit coupling": {"rho_lambda_1e-16_ohm_m2": {"along a": 31.9, "along c": 12.3, "mean": 20.8}, "ballistic_conductance_1e15_S_m2": {"(001)": 0.491, "(100)": 0.269, "(110)": 0.265, "(101)": 0.434, "(111)": 0.397, "mean over all planes": 0.361}, "area_of_both_spins_per_A2": 14.7, "mean_speed_1e5_m_s": 5.25, "states_per_eV_and_atom": 0.392}, "LAK": {"rho_lambda_1e-16_ohm_m2": {"along a": 33.4, "along c": 12.3, "mean": 21.2}, "ballistic_conductance_1e15_S_m2": {"(001)": 0.486, "(100)": 0.261, "(110)": 0.254, "(101)": 0.429, "(111)": 0.391, "mean over all planes": 0.354}, "area_of_both_spins_per_A2": 14.4, "mean_speed_1e5_m_s": 5.74, "states_per_eV_and_atom": 0.347}, "TASK": {"rho_lambda_1e-16_ohm_m2": {"along a": 33.7, "along c": 11.9, "mean": 21.0}, "ballistic_conductance_1e15_S_m2": {"(001)": 0.497, "(100)": 0.26, "(110)": 0.253, "(101)": 0.436, "(111)": 0.397, "mean over all planes": 0.358}, "area_of_both_spins_per_A2": 14.6, "mean_speed_1e5_m_s": 6.0, "states_per_eV_and_atom": 0.338}, "HSE06": {"rho_lambda_1e-16_ohm_m2": {"along a": 34.8, "along c": 12.3, "mean": 21.6}, "ballistic_conductance_1e15_S_m2": {"(001)": 0.483, "(100)": 0.252, "(110)": 0.246, "(101)": 0.423, "(111)": 0.385, "mean over all planes": 0.347}, "area_of_both_spins_per_A2": 14.1, "mean_speed_1e5_m_s": 6.36, "states_per_eV_and_atom": 0.299}}, "mean_rho_lambda": {"range_across_methods_as_percent_of_their_mean": 14.0, "over_copper's_in_the_same_functional": {"r²SCAN": 3.1, "PBEsol": 2.86, "RPBE": 2.82, "r²SCAN with spin–orbit coupling": 3.16, "LAK": 3.22, "TASK": 3.19, "HSE06": 3.29}}, "sheets_in_r²SCAN_at_0_K_with_at_least_1_percent_of_the_area": [{"copies": 2, "form": "open", "percent_of_the_area": 53.0, "mean_speed_1e5_m_s": 4.82}, {"copies": 1, "form": "closed, around holes", "percent_of_the_area": 21.0, "mean_speed_1e5_m_s": 6.6}, {"copies": 2, "form": "closed, around holes", "percent_of_the_area": 9.9, "mean_speed_1e5_m_s": 6.38}, {"copies": 2, "form": "closed, around holes", "percent_of_the_area": 4.0, "mean_speed_1e5_m_s": 4.27}, {"copies": 6, "form": "closed, around holes", "percent_of_the_area": 11.0, "mean_speed_1e5_m_s": 4.81}, {"copies": 2, "form": "closed, around electrons", "percent_of_the_area": 1.2, "mean_speed_1e5_m_s": 3.57}], "percent_of_the_projected_states_within_0.1_eV_of_the_Fermi_level_in_r²SCAN": {"Hf s": 3, "Hf p": 4, "Hf d": 83, "Si s": 1, "Si p": 7, "Si d": 1}, "run_times": ["r²SCAN relaxation of the crystal, with a search for lower electronic states, in the DFT code (6 atoms): 344 s on 16 vCPUs (AMD EPYC).", "PBEsol relaxation of the crystal, with a search for lower electronic states, in the DFT code (6 atoms): 161 s on 32 vCPUs (AMD EPYC).", "RPBE relaxation of the crystal, with a search for lower electronic states, in the DFT code (6 atoms): 450 s on 32 vCPUs (Intel Xeon).", "r²SCAN Fermi surface, in the DFT code (6 atoms): 41 s on 16 vCPUs (AMD EPYC).", "PBEsol Fermi surface, in the DFT code (6 atoms): 17 s on 16 vCPUs (AMD EPYC).", "RPBE Fermi surface, in the DFT code (6 atoms): 20 s on 16 vCPUs (AMD EPYC).", "r²SCAN with spin–orbit coupling Fermi surface, in the DFT code (6 atoms): 68 s on 16 vCPUs (AMD EPYC).", "LAK Fermi surface, in the DFT code (6 atoms): 32 s on 16 vCPUs (AMD EPYC).", "TASK Fermi surface, in the DFT code (6 atoms): 22 s on 16 vCPUs (AMD EPYC).", "HSE06 Fermi surface, in the DFT code (6 atoms): 46 s on 16 vCPUs (AMD EPYC)."]}